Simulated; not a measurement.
{"series": "Local modes of N_i–N_i(-2) across hosts", "what_changes": "the host", "about": "These values are gathered from the members' own records, and the series may have further members that aren't given here. A pair of members is compared in the methods that have both. The methods disagree on it if two put it in opposite orders, each by more than any stated margin, and it's otherwise too close to tell if one is within that margin. Signs are counted likewise. A percentage is null where the mean size is within the margin. Agreement between methods doesn't show that they're right.", "quantities": [{"quantity": "the harmonic wavenumber of the highest local vibrational mode of the defect's light atoms and their neighbours, in cm⁻¹", "methods_and_checks": ["Plane-wave PAW DFT in VASP, by finite displacements, in cells of 64 to 224 sites. Each method relaxes the defect itself, on one fixed lattice. A mode counts as local only outside the host's phonon bands, so a defect with none may still vibrate faster than one whose mode lies in a gap between them. Another method's value is for the mode that is highest in r²SCAN, though it may not be that method's own highest. It's r²SCAN's value times their ratio, which may be from a smaller cell or fewer k-points. A small v is a vacancy. For modes of heavier atoms, r²SCAN passed a check against 45 measured lines in semiconductors, with none in an oxide. It found no mode for one. Its harmonic values of the rest were 2.0% off on average and 9% at worst, and its changes between defects in one host were 8% off, with the right sign in 269 of the 270 that were over 3%. HSE06 was about 2% off, and PBEsol and RPBE 3 to 4% too low."], "members": [{"member": "4H-SiC", "note": "In r²SCAN it lies 30% above the host's phonon bands. The light atom with the largest share is N (66%), which is nearest to C at 1.44 Å and Si at 1.68 Å.", "r²SCAN": 1241.0, "HSE06": 1271.0, "PBEsol": 1229.0, "RPBE": 1223.0}, {"member": "monoclinic HfO₂", "note": "In r²SCAN it lies 93% above the host's phonon bands. The light atom with the largest share is N (50%), which is nearest to N at 1.23 Å and Hf at 2.28 Å.", "r²SCAN": 1585.0, "HSE06": 1667.0, "PBEsol": 1549.0}, {"member": "wurtzite AlN", "note": "In r²SCAN it lies 17% above the host's phonon bands. The light atom with the largest share is N (62%), which is nearest to N at 1.52 Å and Al at 1.77 Å.", "r²SCAN": 1049.0, "HSE06": 1093.0, "PBEsol": 1034.0, "RPBE": 1023.0}], "agreement": {"margin": 10.0, "all methods": {"on_each_member's_sign": {"agree": 3, "disagree": 0}, "on_each_pair's_order": {"agree": 3, "disagree": 0}}, "HSE06 against r²SCAN": {"on_each_member's_sign": {"agree": 3, "disagree": 0}, "on_each_pair's_order": {"agree": 3, "disagree": 0}, "mean_difference": 52.0, "mean_absolute_difference_as_percent_of_the_mean_size": 4.0, "mean_absolute_difference_in_changes_between_members_as_percent_of_their_mean_size": 9.7}, "PBEsol against r²SCAN": {"on_each_member's_sign": {"agree": 3, "disagree": 0}, "on_each_pair's_order": {"agree": 3, "disagree": 0}, "mean_difference": -21.0, "mean_absolute_difference_as_percent_of_the_mean_size": 1.6, "mean_absolute_difference_in_changes_between_members_as_percent_of_their_mean_size": 4.5}, "RPBE against r²SCAN": {"on_each_member's_sign": {"agree": 2, "disagree": 0}, "on_each_pair's_order": {"agree": 1, "disagree": 0}, "mean_difference": -22.0, "mean_absolute_difference_as_percent_of_the_mean_size": 1.9, "mean_absolute_difference_in_changes_between_members_as_percent_of_their_mean_size": 4.2}}}]}